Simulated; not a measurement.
{"title": "Ordered monolayers of R–SH (R = octadecyl) on bare AlN(10-10)", "method": "Plane-wave PAW DFT in VASP 6.6.1, at 0 K with no vibrations. rev-vdW-DF2 relaxed the structures, and r²SCAN+rVV10, optB88-vdW and BEEF-vdW are single points on those. The three vdW-DFs use VASP's recommended PAW datasets at 500 eV, and r²SCAN+rVV10 harder ones at 600 eV. The single points have real-space projectors, a dipole correction and on a metal a finer mesh of k-points than the relaxations. Smearing is Gaussian, of 0.15 eV on a metal and otherwise 0.03, and energies are extrapolated to none. At each density, rigid molecules with extended chains were packed from random starts, the learned potential PET-MAD-S with D3 relaxed and varied the best of those, and DFT relaxed the lowest few. The free molecule is the lowest of up to four conformers, with its chain extended. A second search on the potential began from the lowest arrangements of the heads and their protons that it had found with ethyl tails.", "known_errors": "This kind of calculation missed our marks against measured monolayers, each of which was compared at its measured density, or else at the one with the lowest energy per molecule. For 33 layers the change of work function was off by 0.5 to 0.6 eV (69 to 87%, by the functional), mostly too negative, which is about as poor as guessing one value. Only 8 of those were measured from a clean face, and there rev-vdW-DF2 was off by 0.4 eV (56%). The tilts of 22 were off by 23° (109%), mostly too large. The thicknesses of 13 were off by 18%, and the densities of 18 by 19%, both mostly too small. The energies are unchecked. A second, harder search of 55 random layers found a packing over 0.1 eV lower for 3 of them, by up to 0.3 eV (16%). It moved their changes of work function, which depend strongly on the packing, by about 0.14 eV (12%) on average, and by up to 1.6 eV. Finer k-points moved 16 layers' energies by at most 0.02 eV (0.3% on average). The layer is a perfect crystal with at most three molecules in its cell, on a flat face. So small a cell can space the heads unevenly, which overstates a layer's crowding. A real layer has disordered chains, domains and pinholes, and may rebuild the face, as thiolates do on Cu, Ag and Au by binding adatoms. The search started from the stated form of the head, with acidic protons free to move, so another form may be lower. No barrier to forming the layer, or to its falling apart, was calculated. The energies leave out the entropy that a gas loses on binding, and any solvent, so they don't by themselves say which density forms. ", "face": {"name": "bare AlN(10-10)", "made": "The slab was cut from the bulk crystal, with 4 bilayers and a bare, relaxed back. The lowest 2 are held. It keeps the lattice constants of r²SCAN+rVV10, and was relaxed again in each layer's own cell."}, "molecule": {"formula": "C₁₈H₃₈S", "smiles": "SCCCCCCCCCCCCCCCCCC", "R": "octadecyl"}, "equation": "R–SH → RS* + H*", "notation": "* marks what is on the face, and a negative energy is downhill from the clean face and the gas. The H* is on one of the face's anions. A tilt is from the face's normal, and the thickness runs from the clean face's highest atom to each molecule's highest, both other than H, and is averaged over the cell's molecules. The change of work function is that of the vacuum level over the face, against that under the slab. It leaves out band bending.", "layers": [{"molecules_per_nm²": 4.32, "area_per_molecule_Å²": 23.2, "molecules_in_the_cell": 2, "k_points": "2×3", "energy_of_the_equation_per_molecule_eV": {"rev-vdW-DF2": -4.4, "r²SCAN+rVV10": -4.58, "optB88-vdW": -5.07, "BEEF-vdW": -3.89}, "energy_per_area_in_rev-vdW-DF2_eV_per_nm²": -19.0, "change_of_work_function_eV": {"rev-vdW-DF2": -0.5, "r²SCAN+rVV10": -0.45, "optB88-vdW": -0.48, "BEEF-vdW": -0.37}, "tilt_of_each_tail_degrees": [40, 40], "thickness_Å": 19.7, "gauche_bonds_within_the_cell's_tails": 0, "each_molecule's_bonds_to_the_face_Å": ["S–Al 2.25", "S–Al 2.43, S–Al 2.48"], "packings_relaxed_with_the_potential": 460, "DFT's_other_packings_above_it_eV_per_molecule": [0.01, 0.13]}, {"molecules_per_nm²": 3.24, "area_per_molecule_Å²": 30.9, "molecules_in_the_cell": 1, "k_points": "3×3", "energy_of_the_equation_per_molecule_eV": {"rev-vdW-DF2": -4.43, "r²SCAN+rVV10": -4.52, "optB88-vdW": -5.04, "BEEF-vdW": -4.08}, "energy_per_area_in_rev-vdW-DF2_eV_per_nm²": -14.3, "change_of_work_function_eV": {"rev-vdW-DF2": -0.92, "r²SCAN+rVV10": -0.89, "optB88-vdW": -0.91, "BEEF-vdW": -0.82}, "tilt_of_each_tail_degrees": [52], "thickness_Å": 16.0, "gauche_bonds_within_the_cell's_tails": 0, "each_molecule's_bonds_to_the_face_Å": ["S–Al 2.46, S–Al 2.47"], "packings_relaxed_with_the_potential": 225, "DFT's_other_packings_above_it_eV_per_molecule": [0.2, 0.21]}, {"molecules_per_nm²": 2.59, "area_per_molecule_Å²": 38.6, "molecules_in_the_cell": 2, "k_points": "2×2", "energy_of_the_equation_per_molecule_eV": {"rev-vdW-DF2": -4.45, "r²SCAN+rVV10": -4.62, "optB88-vdW": -5.08, "BEEF-vdW": -3.99}, "energy_per_area_in_rev-vdW-DF2_eV_per_nm²": -11.5, "change_of_work_function_eV": {"rev-vdW-DF2": -0.7, "r²SCAN+rVV10": -0.67, "optB88-vdW": -0.69, "BEEF-vdW": -0.61}, "tilt_of_each_tail_degrees": [63, 63], "thickness_Å": 12.6, "gauche_bonds_within_the_cell's_tails": 0, "each_molecule's_bonds_to_the_face_Å": ["S–Al 2.47, S–Al 2.47", "S–Al 2.33, S–Al 2.73"], "packings_relaxed_with_the_potential": 476, "DFT's_other_packings_above_it_eV_per_molecule": [0.08, 0.08]}], "between_the_densities": {"molecules_per_nm²_with_the_lowest_energy_per_molecule": {"rev-vdW-DF2": 2.59, "r²SCAN+rVV10": 2.59, "optB88-vdW": 2.59, "BEEF-vdW": 3.24}, "one_density_is_within_0.05_eV_of_the_lowest_in_every_method": false, "energy_of_each_added_molecule_eV": {"from 2.59 to 3.24 per nm²": {"rev-vdW-DF2": -4.3, "r²SCAN+rVV10": -4.1, "optB88-vdW": -4.9, "BEEF-vdW": -4.5}, "from 3.24 to 4.32 per nm²": {"rev-vdW-DF2": -4.3, "r²SCAN+rVV10": -4.7, "optB88-vdW": -5.2, "BEEF-vdW": -3.3}}, "note": "An added molecule's energy is a small difference between two layers, which magnifies their errors several times."}, "structure_of_one_layer": {"molecules_per_nm²": 4.32, "cell_Å": [[-7.818, 1.462, 0.0], [-0.395, -5.849, 0.0], [0.0, 0.0, 54.0]], "atoms_Å": ["Al -1.43 -0.61 1.20 held", "N -2.65 -4.92 1.00 held", "Al -1.56 -3.67 1.76 held", "N -2.45 -2.00 1.84 held", "Al -0.40 -5.83 3.68 held", "N -1.29 -4.17 3.64 held", "Al -0.20 -2.92 4.51 held", "N -1.09 -1.24 4.53 held", "Al -6.85 -3.65 6.35", "N -7.75 -1.97 6.32", "Al -1.56 -3.65 7.26", "N -2.47 -1.97 7.27", "Al -7.78 1.49 9.07", "N -1.28 -4.15 9.09", "Al -0.10 -2.92 9.96", "N -3.85 -2.71 9.90", "Al -6.91 -3.54 1.20 held", "N -7.73 -1.99 1.00 held", "Al -6.64 -0.75 1.76 held", "N -7.53 0.93 1.84 held", "Al -5.49 -2.90 3.68 held", "N -6.37 -1.24 3.64 held", "Al -5.28 0.00 4.51 held", "N -6.57 -4.17 4.53 held", "Al -4.11 -2.19 6.35", "N -4.99 -0.51 6.32", "Al -6.66 -0.71 7.18", "N -7.56 0.96 7.24", "Al -5.52 -2.95 9.03", "N -6.36 -1.26 8.93", "Al -5.42 0.05 9.90", "N -1.07 -1.29 9.92", "Al -4.17 -2.07 1.20 held", "N -4.99 -0.53 1.00 held", "Al -3.90 0.72 1.76 held", "N -5.19 -3.46 1.84 held", "Al -2.75 -1.44 3.68 held", "N -3.64 0.22 3.64 held", "Al -2.94 -4.38 4.51 held", "N -3.83 -2.71 4.53 held", "Al -1.38 -0.72 6.35", "N -2.67 -4.89 6.36", "Al -4.31 -5.12 7.26", "N -5.19 -3.44 7.23", "Al -2.75 -1.44 9.06", "N -3.65 0.22 9.13", "Al -2.93 -4.36 9.99", "N -6.57 -4.15 9.90", "S -1.97 1.15 12.14", "C -3.58 1.42 13.01", "C -3.50 2.54 14.05", "C -4.79 2.64 14.87", "C -4.74 3.71 15.95", "C -6.00 3.76 16.81", "C -5.93 4.79 17.94", "C -7.21 4.88 18.77", "C -7.13 5.92 19.89", "C -8.41 6.03 20.71", "C -8.31 7.07 21.83", "C -9.59 7.18 22.66", "C -9.49 8.21 23.78", "C -10.76 8.32 24.62", "C -10.68 9.35 25.75", "C -11.96 9.45 26.57", "C -11.89 10.46 27.71", "C -13.19 10.54 28.51", "C -13.14 11.54 29.66", "H -4.38 1.64 12.28", "H -3.84 0.46 13.50", "H -3.30 3.50 13.53", "H -2.64 2.36 14.72", "H -4.99 1.66 15.34", "H -5.64 2.84 14.19", "H -4.57 4.70 15.49", "H -3.86 3.53 16.61", "H -6.88 3.97 16.17", "H -6.19 2.76 17.25", "H -5.08 4.56 18.60", "H -5.71 5.79 17.50", "H -7.43 3.88 19.20", "H -8.07 5.11 18.11", "H -6.28 5.67 20.55", "H -6.89 6.91 19.45", "H -8.65 5.04 21.15", "H -9.26 6.27 20.05", "H -7.46 6.82 22.49", "H -8.07 8.06 21.39", "H -10.44 7.43 22.00", "H -9.83 6.19 23.10", "H -8.64 7.96 24.44", "H -9.25 9.20 23.35", "H -11.00 7.33 25.05", "H -11.62 8.57 23.96", "H -10.43 10.34 25.32", "H -9.83 9.09 26.41", "H -12.80 9.71 25.90", "H -12.20 8.45 26.98", "H -11.05 10.21 28.38", "H -11.65 11.46 27.30", "H -13.42 9.53 28.91", "H -14.02 10.79 27.83", "H -14.10 11.58 30.21", "H -12.93 12.56 29.29", "H -12.36 11.28 30.39", "S -6.39 -1.16 11.83", "C -6.89 0.16 13.01", "C -8.13 -0.14 13.85", "C -8.20 0.90 14.98", "C -9.48 0.89 15.80", "C -9.44 1.94 16.92", "C -10.72 2.05 17.74", "C -10.63 3.09 18.85", "C -11.90 3.21 19.69", "C -11.80 4.25 20.81", "C -13.07 4.37 21.64", "C -12.98 5.41 22.76", "C -14.26 5.53 23.59", "C -14.17 6.56 24.71", "C -15.44 6.66 25.54", "C -15.35 7.68 26.68", "C -16.62 7.76 27.53", "C -16.53 8.79 28.66", "C -17.82 8.87 29.49", "H -6.02 0.28 13.67", "H -7.01 1.10 12.44", "H -8.09 -1.16 14.26", "H -9.04 -0.08 13.22", "H -8.07 1.91 14.54", "H -7.34 0.74 15.65", "H -9.66 -0.11 16.23", "H -10.35 1.09 15.14", "H -8.59 1.72 17.59", "H -9.21 2.93 16.47", "H -11.57 2.29 17.07", "H -10.96 1.06 18.18", "H -10.39 4.08 18.41", "H -9.77 2.85 19.51", "H -12.75 3.47 19.03", "H -12.15 2.23 20.13", "H -11.55 5.24 20.37", "H -10.95 4.00 21.47", "H -13.93 4.62 20.98", "H -13.32 3.38 22.08", "H -12.13 5.15 23.42", "H -12.73 6.40 22.32", "H -15.10 5.78 22.92", "H -14.51 4.54 24.02", "H -13.92 7.55 24.28", "H -13.32 6.30 25.37", "H -15.69 5.67 25.96", "H -16.29 6.92 24.88", "H -14.49 7.43 27.32", "H -15.13 8.68 26.25", "H -17.48 8.00 26.88", "H -16.83 6.76 27.96", "H -16.30 9.78 28.23", "H -15.68 8.54 29.32", "H -17.74 9.62 30.29", "H -18.05 7.90 29.96", "H -18.68 9.14 28.85", "H -1.23 -0.94 10.88", "H -4.04 -2.42 10.87"]}, "run_times": ["rev-vdW-DF2 relaxation of a molecule in VASP, with the learned potential PET-MAD-S choosing the steps, 2 runs (57 atoms): 484 to 577 s each on 32 vCPUs (AMD EPYC).", "single points of a molecule in VASP, in rev-vdW-DF2, optB88-vdW, BEEF-vdW (57 atoms): 556 s on 32 vCPUs (AMD EPYC).", "single points of a molecule in VASP, in r²SCAN+rVV10 (57 atoms): 564 s on 32 vCPUs (AMD EPYC).", "search over packings with the learned potential PET-MAD-S and D3, 12 runs (66 to 194 atoms): 294 to 2,433 s each on 32 vCPUs (AMD EPYC, Intel Xeon).", "rev-vdW-DF2 relaxation in VASP, with the learned potential PET-MAD-S choosing the steps, 11 runs (80 to 194 atoms): 384 to 3,463 s each on 32 vCPUs (AMD EPYC, Intel Xeon).", "rev-vdW-DF2 relaxation in VASP, with the learned potential PET-MAD-S choosing the steps, 6 runs (32 to 48 atoms): 248 to 611 s each on 16 vCPUs (AMD EPYC).", "single points in VASP, in rev-vdW-DF2, optB88-vdW, BEEF-vdW, 4 runs (80 to 194 atoms): 300 to 1,291 s each on 32 vCPUs (AMD EPYC, Intel Xeon).", "single points in VASP, in r²SCAN+rVV10, 6 runs (32 to 194 atoms): 317 to 2,044 s each on 32 vCPUs (AMD EPYC).", "single points in VASP, in rev-vdW-DF2, with spin, 3 runs (89 to 194 atoms): 360 to 1,621 s each on 32 vCPUs (AMD EPYC, Intel Xeon).", "single points in VASP, in rev-vdW-DF2, optB88-vdW, BEEF-vdW, 2 runs (32 to 48 atoms): 255 to 549 s each on 16 vCPUs (AMD EPYC).", "search over packings with the learned potential PET-MAD-S and D3, 6 runs (41 to 89 atoms): 119 to 425 s each on 16 vCPUs (AMD EPYC, Intel Xeon)."]}